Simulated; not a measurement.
{"property": "nucleation of a metal on a surface: a small cluster, flat against heaped", "metal": "Bi", "atoms": 3, "substrate": "Mo(110)", "series": ["Bi clusters on Mo(110), by the number of atoms", "Clusters of 3 atoms on Mo(110), by the metal", "Clusters of 3 Bi atoms, by the substrate"], "slab": "The slab was cut from the bulk crystal, and its lowest 48 atoms are held. Its cell has 96 atoms.", "method": "Plane-wave PAW DFT, with a dipole correction, a 3×3 k-mesh and 0.15 eV of Gaussian smearing, from which the energies are extrapolated to none. r²SCAN+rVV10 (cutoff 450 eV) chose the structures. RPBE (420 eV) and PBEsol (420 eV) relaxed those again wherever they give a value, with no wider search. Each of these has its own lattice constant. In the DFT code each final energy had a search for lower electronic states with collinear spins, which doesn't try every magnetic order. There is no spin–orbit, zero-point or thermal term, and no vibrations were calculated. The free atom is in each method's lowest state, which needn't be the real atom's.", "search": "The learned potentials PET-MAD-S v1.6.0 and PET-OMat-S v1.0.0 (with D3) relaxed 200 random, grown and altered starts, and any that split or came within 4.3 Å of its periodic image was dropped. r²SCAN+rVV10 at 450 eV on a 2×2 k-mesh shifted off Γ began to relax 9 of their low structures, and went on with 5, of which 3 had the full settings. A potential also chose some of the relaxations' steps, but every structure here ends on DFT's own forces (at most 0.06 eV/Å, or 0.08 in the other relaxed methods).", "definitions": "A cluster is heaped if an atom sits on top of others, or stands over 1.2 Å above one and clearly further from the slab, so an upright one counts. Any other is called flat, and can be tilted, puckered or even three-dimensional. Either may be a saddle. One under which a bond of the slab has parted counts apart, as reacted. Reactions, alloying and defects weren't searched for. But for their difference, the energies are of the lower of flat and heaped, and a positive binding is a gain.", "known_errors": "This method missed our own marks against measurements. In r²SCAN+rVV10, dimers' binding on metals had a median error of 47% (0.09 eV; always guessing the measured median gives 34%), too strong in 6 of 14, with the right sign in 10 of 11 changes over 0.1 eV. Lone atoms' binding, nearly all on metals, had a median error of 26% (0.53 eV; always guessing the measured median gives 15%), too strong in 21 of 26, with the right sign in 48 of 62 changes over 0.1 eV. Whether the flat cluster of six is the lower gave the observed wetting in 50 of 59 pairs, and wrongly said 'wets' in 9 and 'does not wet' in 0, while guessing that metals alone are wetted gets 50. No nitride, silica or passivated face was among these. A search of twice the effort from another seed, on 25 random pairs of this sort, ended over 0.1 eV lower for 8 of 129 structures and as much higher for 1 (by at most 1.2 eV, or 11% of that one's binding against free atoms). It found 6 forms that the first hadn't, and missed 3. With a denser mesh (and a metal one layer thicker) or a wider sheet, the binding per atom of 12 clusters of four against free atoms moved by at most 0.09 eV (2%). Heaped less flat moved by at most 0.11 eV (10% of its mean size), but for one case whose new search missed the lowest heap, by 2.0 eV.", "energies_eV": {"heaped less flat, for the whole cluster (positive if flat is lower)": {"r²SCAN+rVV10": 3.21, "RPBE": 2.77, "PBEsol": 3.08}, "binding per atom, against lone adatoms": {"r²SCAN+rVV10": -0.12, "RPBE": -0.12, "PBEsol": -0.08}, "binding of the last atom, against a lone adatom": {"r²SCAN+rVV10": -0.21, "RPBE": -0.23, "PBEsol": -0.16}, "binding per atom, against free atoms": {"r²SCAN+rVV10": 4.28, "RPBE": 3.62, "PBEsol": 4.56}}, "agreement_on_the_sign": {"heaped less flat, for the whole cluster (positive if flat is lower)": "all 3 methods agree", "binding per atom, against lone adatoms": "all 3 methods agree"}, "structures_in_r²SCAN+rVV10": {"surface_cell_ang": [[10.89, -7.7], [7.26, 10.27]], "flat": {"shape": "a line", "raised_atoms": 0, "distances_between_neighbours_ang": [3.33, 3.33], "each_atom's_nearest_in_the_slab_ang": ["Mo 2.77, Mo 2.89, Mo 3.15, Mo 3.16", "Mo 2.85, Mo 2.85, Mo 3.19, Mo 3.20", "Mo 2.77, Mo 2.89, Mo 3.15, Mo 3.16"], "heights_over_the_clean_slab's_highest_atom_but_H_ang": [2.3, 2.36, 2.3], "largest_move_of_a_slab_atom_but_H_ang": 0.09, "bader_charge_e": -0.62, "atoms'_Hirshfeld_moments_muB": [0.0, 0.0, 0.0], "moment_of_the_cell_muB": 0.0, "work_function_eV": 4.57, "binding_within_the_cluster_lifted_off_and_frozen_eV": 2.07, "binding_of_that_frozen_cluster_to_the_slab_eV": 10.76, "distance_to_its_periodic_image_ang": 5.9, "atoms_from_its_middle_ang": ["Bi 1.92 2.72 -0.02", "Bi 0.01 0.00 0.04", "Bi -1.92 -2.71 -0.02"], "nearest_slab_atoms_ang": ["Mo -2.77 -3.91 -2.36", "Mo 2.77 3.91 -2.36", "Mo 0.91 1.29 -2.33", "Mo -0.91 -1.29 -2.33", "Mo -3.65 -1.30 -2.25", "Mo 0.01 3.87 -2.25", "Mo 3.65 1.30 -2.25", "Mo -0.01 -3.87 -2.25", "Mo 1.82 -1.29 -2.25", "Mo -1.82 1.29 -2.25"]}, "heaped": {"shape": "planar", "raised_atoms": 1, "distances_between_neighbours_ang": [2.91, 2.91, 3.69], "each_atom's_nearest_in_the_slab_ang": ["Mo 2.72, Mo 2.95", "Mo 2.72, Mo 2.95", "Mo 4.54"], "heights_over_the_clean_slab's_highest_atom_but_H_ang": [2.34, 2.34, 4.57], "largest_move_of_a_slab_atom_but_H_ang": 0.07, "bader_charge_e": -0.46, "atoms'_Hirshfeld_moments_muB": [0.0, 0.0, 0.0], "moment_of_the_cell_muB": 0.0, "work_function_eV": 4.4, "binding_within_the_cluster_lifted_off_and_frozen_eV": 3.72, "binding_of_that_frozen_cluster_to_the_slab_eV": 5.9, "distance_to_its_periodic_image_ang": 8.9, "atoms_from_its_middle_ang": ["Bi -0.99 -1.56 -0.74", "Bi 1.14 1.45 -0.74", "Bi -0.16 0.11 1.48"], "nearest_slab_atoms_ang": ["Mo 1.92 2.56 -3.10", "Mo -1.78 -2.66 -3.10", "Mo 0.07 -0.05 -3.05", "Mo 1.00 -2.64 -3.02", "Mo 2.82 -0.06 -3.02", "Mo -0.85 2.54 -3.02", "Mo -2.67 -0.05 -3.02"]}}, "lone_adatom": {"binding_against_the_free_atom_eV": {"r²SCAN+rVV10": 4.39, "RPBE": 3.75, "PBEsol": 4.64}, "in_r²SCAN+rVV10": {"each_atom's_nearest_in_the_slab_ang": ["Mo 2.80, Mo 2.80, Mo 3.11, Mo 3.13"], "heights_over_the_clean_slab's_highest_atom_but_H_ang": [2.27], "largest_move_of_a_slab_atom_but_H_ang": 0.08, "bader_charge_e": -0.28, "atoms'_Hirshfeld_moments_muB": [0.0], "moment_of_the_cell_muB": 0.0, "work_function_eV": 4.7}}, "free_atom's_unpaired_electrons": {"r²SCAN+rVV10": 3.0, "RPBE": 3.0, "PBEsol": 3.0}, "clean_slab_in_r²SCAN+rVV10": {"work_function_eV": 4.75}, "other_runs": "Those of the lone adatom, the clean slab and the other references are in this pair's record of two atoms, and each smaller cluster's in its own.", "run_times": ["search for a cluster's structures on the learned potential PET-MAD-S v1.6.0 (99 atoms): 471 s on 8 vCPUs (AMD EPYC).", "search for a cluster's structures on the learned potential PET-OMat-S v1.0.0 (99 atoms): 261 s on 8 vCPUs (AMD EPYC).", "r²SCAN+rVV10 points of a first look at a cluster (first steps chosen on PET-MAD-S v1.6.0, corrected to them), in the DFT code, 6 runs (99 atoms): 302 to 391 s each on 8 vCPUs (AMD EPYC 9755).", "r²SCAN+rVV10 points of a first look at a cluster (first steps chosen on PET-OMat-S v1.0.0, corrected to them), in the DFT code, 3 runs (99 atoms): 315 to 371 s each on 8 vCPUs (AMD EPYC 9755).", "r²SCAN+rVV10 points that relax a cluster (first steps chosen on PET-MAD-S v1.6.0, corrected to them), in the DFT code, 5 runs (99 atoms): 166 to 591 s each on 8 vCPUs (AMD EPYC 9755).", "r²SCAN+rVV10 points that relax a cluster, with the search for lower states (first steps chosen on PET-MAD-S v1.6.0, corrected to them), in the DFT code, 3 runs (99 atoms): 960 to 1,308 s each on 32 vCPUs (AMD EPYC 9755).", "RPBE points that relax a cluster, with the search for lower states (first steps chosen on PET-MAD-S v1.6.0, corrected to them), in the DFT code, 2 runs (99 atoms): 417 to 523 s each on 32 vCPUs (AMD EPYC 9755).", "PBEsol points that relax a cluster, with the search for lower states (first steps chosen on PET-MAD-S v1.6.0, corrected to them), in the DFT code, 2 runs (99 atoms): 298 to 317 s each on 32 vCPUs (Intel Xeon).", "r²SCAN+rVV10 single points of a cluster lifted off its slab, with the search for lower states, in the DFT code, 2 runs (3 atoms): 126 to 131 s each on 8 vCPUs (AMD EPYC 9755)."]}